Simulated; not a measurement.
{"formula": "Sc5Pt9Ge7", "space_group": "P-6", "property": "orbital make-up of the electronic states", "method": {"name": "r²SCAN, with Löwdin's projections of the states", "program": "our DFT code", "known_error": "In our tests on 61 crystals, our DFT code and VASP agreed within 0.05 eV on a centre and 1 point on a share nine times in ten, but another choice of orbitals often changes a share by 10 to 60% of itself, and typically moves a centre by 0.1 eV, or by 0.3 for an early metal's d and 0.7 for a metal's p."}, "notes": ["Our DFT code projects the states on free atoms' orbitals, made orthogonal by Löwdin's method, and our own script averages over energy, so counts and shares are approximate.", "A shell's centre is the mean energy of the middle 80% of its filled states, over all its element's atoms, and its marks are the means around their 10% and 90% points. Its count includes its share of the bonds, so a formally empty shell has one too.", "Energies are from the Fermi level, and states are counted down to −12 eV, or −17 for Sc 3d, Ge 4s and Ge 4p. A shell may have gaps between its marks, so its centre is a mean and needn't be a level. Weight in a distant band can pull a mark far out, and the centre too.", "Densities of states are of both spins, and are converged to about 5%, except beside narrow peaks and in dips. Those at the Fermi level are averaged over about 0.1 eV, so beside a steep edge they take in its tail.", "The rest of the states lies in shells that aren't named, such as most elements' outer s, or in no orbital, as between the atoms. Most metals' empty p shells aren't projected on, so their neighbours' counts and shares take in part of that weight.", "The d shell of Sc is wide enough to take in part of the neighbours' states, so its weight in the filled states and at the Fermi level can be too high.", "These states are calculated without spin–orbit coupling, which would split Pt 5d."], "values": {"filled_shells": {"Sc 3d": {"electrons_per_atom": 1.8, "centre_eV": -2.42, "lower_mark_eV": -6.9, "upper_mark_eV": -0.4}, "Pt 5d": {"electrons_per_atom": 9.0, "centre_eV": -4.05, "lower_mark_eV": -6.1, "upper_mark_eV": -2.0}, "Ge 4s": {"electrons_per_atom": 1.4, "centre_eV": -9.77, "lower_mark_eV": -11.3, "upper_mark_eV": -3.3}, "Ge 4p": {"electrons_per_atom": 3.1, "centre_eV": -4.19, "lower_mark_eV": -6.9, "upper_mark_eV": -0.9}}, "states_at_the_fermi_level_per_eV_per_atom": 0.19, "mean_states_per_eV_per_atom_in_ranges_from_the_fermi_level": {"−1.5 to 0 eV": 0.44, "−0.3 to 0 eV": 0.29, "0 to 0.3 eV": 0.16, "0 to 1.5 eV": 0.46}, "shares_at_the_fermi_level_percent": {"Sc 3d": 39, "Ge 4p": 29, "Pt 5d": 23, "Ge 4s": 1, "the rest": 8}, "states_at_the_fermi_level_per_eV_per_atom_of_its_element": {"Sc 3d": 0.31, "Pt 5d": 0.098, "Ge 4s": 0.008, "Ge 4p": 0.16}}, "structure": {"cell": {"a": 10.204, "c": 3.926}, "sites": [["Sc", "1a", 0, 0, 0], ["Sc", "1d", "1/3", "2/3", 0.5], ["Sc", "3j", 0.4371, 0.2062, 0], ["Pt", "3j", 0.1119, 0.7273, 0], ["Pt", "3k", 0.0197, 0.2541, 0.5], ["Pt", "3k", 0.5071, 0.4564, 0.5], ["Ge", "1f", "2/3", "1/3", 0.5], ["Ge", "3j", 0.0963, 0.4761, 0], ["Ge", "3k", 0.239, 0.2183, 0.5]], "relaxed_in": "r²SCAN", "starting_structure": "a guess, made by putting other elements into another crystal's structure, and relaxing or resizing it with learned potentials"}, "ground_state": {"method": "r²SCAN", "program": "our DFT code", "energy_above_hull_meV_per_atom": 8, "magnetic_order": "none"}, "notes_on_the_results": {"notes": ["Within 1.5 eV of the Fermi level the density of states, per eV and atom and averaged over about 0.1 eV, is highest (0.66) at +1.10 eV. Within 1.5 eV of the Fermi level it is lowest (0.15) at +0.10 eV."]}, "run_times": {"this_property": ["Our DFT code, r²SCAN single point with density of states (21 atoms, 144 k-points, 1,088-point k-mesh for the density of states): 2.8 min on 16 vCPUs (Intel Xeon)."]}}